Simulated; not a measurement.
{"formula": "Ba2AgSb2", "space_group": "C2/m", "property": "Bader charges", "method": {"name": "r²SCAN+rVV10, with Bader's analysis of the density", "program": "our DFT code", "known_error": "In our tests on over 100 crystals, our DFT code's and VASP's mean charges of an element differed by 0.01 e in the median, and by about 0.3 e at most, in perchlorates, where our DFT code's match a calculation with all the electrons."}, "notes": ["Sites are numbered by element in the order of the structure's list, and are given only where an element's atoms differ by 0.05 e or more.", "A Bader charge is not an oxidation state: in a salt it's usually smaller, and in an alloy it also counts how the atoms share the space.", "Our own script averages the atoms' charges, and gives any maximum of the density on a bond between two like atoms of a non-metal or metalloid to those atoms.", "Electrons between the atoms, as in an electride, count as an atom's unless the density has a maximum there.", "The values leave out spin–orbit coupling."], "caution": "The crystal's structure or ground state is in some doubt; see the notes after the results.", "structure": {"cell": {"a": 12.564, "b": 4.805, "c": 12.308, "beta": 111.42}, "sites": [["Ba", "4i", 0.08, 0, 0.4054], ["Ba", "4i", 0.3088, 0, 0.8532], ["Ag", "4i", 0.4177, 0, 0.1796], ["Sb", "4i", 0.0513, 0, 0.9136], ["Sb", "4i", 0.3392, 0, 0.3602]], "relaxed_in": "r²SCAN+rVV10", "starting_structure": "a guess, made by putting other elements into a known structure and scaling its cell"}, "values": {"mean_charges_e": {"Ba": 1.29, "Ag": -0.37, "Sb": -1.11}, "charges_of_unlike_sites_e": {"Sb1": -0.77, "Sb2": -1.44}, "mean_basin_volumes_Å3": {"Ba": 29.8, "Ag": 27.1, "Sb": 43.2}}, "ground_state": {"method": "r²SCAN+rVV10", "program": "our DFT code", "energy_above_hull_meV_per_atom": 51, "magnetic_order": "none"}, "notes_on_the_results": {"notes": ["The remaining notes are on the crystal's structure and ground state.", "The ground state's bands, in r²SCAN+rVV10, touch or overlap only slightly, and that functional can close a real gap."]}, "run_times": {"this_property": ["Our DFT code, r²SCAN+rVV10 single point with Bader charges (10 atoms, 240 k-points): 19 s on 16 vCPUs (AMD EPYC)."]}}